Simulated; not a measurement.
{"material": "R-3m KPrO₂(10-14) on Pnma P₂O₅(100)", "family": "junctions of semiconductors and insulators", "design": {"substrate": "P2O5", "film": "KPrO2", "fit": 1}, "method": "One abrupt interface between two stoichiometric slabs in vacuum, at 0 K, with the film strained to the substrate. Indices are on the axes of each space group's standard setting. Each crystal was relaxed beforehand in r²SCAN+rVV10 in VASP. The learned potential PET-MAD ranked its faces and endings, and with D3 chose the arrangement, and but for magnetic metals and some other magnets set the film's thinning and inner displacements and each slab's far face, which DFT holds as they are. r²SCAN+rVV10 in our DFT code (PAW, 480 eV, dipole correction) relaxed up to 6 Å on each side of the interface, and the same atoms of each slab alone, for up to three pairs of endings. The values are those of the pair with the highest work of separation less the cost of its two cuts, which is the potential's less what the bare slabs gain in DFT. Band edges are those of the unstrained bulk crystals in HSE06, plus any spin–orbit shift from r²SCAN in VASP, lined up by the atoms' potentials in each slab's middle, and followed to the interface along any field there.", "check_against_measurements": {"summary": "The valence offsets were compared with published measurements on 103 pairs, whatever face was measured, and the conduction offsets on 40, many of them derived from measured gaps. They were 0.91 and 0.93 eV off (root mean square). Half of the valence offsets were within 0.38 eV, but 19 missed by over 1 eV, and the worst by 3.9 eV. Sorted afterwards, those with a face that is said to be made neutral by a partly filled plane, or with a warning of a field, did no better than predicting no change, and those with a gap of over 6 eV were about 1.2 eV off. The work and the dipole are unchecked. About a fifth of the library was added after this comparison: most of its magnets, ordered alloys and semimetals, every crystal of over 24 atoms, and those with Pr, Nd or a noble gas.", "properties": {"valence offset": {"bar": "missed, with a mean error in a change of 0.92 eV, against a bar of 0.35 and 1.76 for predicting no change", "least_change_taken_as_resolved": "0.95 eV"}, "conduction offset": {"bar": "missed, with a mean error in a change of 0.70 eV, against a bar of 0.35 and 1.42 for predicting no change", "least_change_taken_as_resolved": "0.95 eV"}}}, "warnings": ["The 4f electrons of Pr are held in the core, as for a trivalent atom, by pslibrary's PAW files with an added f projector that was set by agreement with VASP.", "Only those faces of P₂O₅ that have small cells were tried, so it may have one of lower energy.", "In real KPrO₂, 4f levels can lie inside this gap, which may then be narrower by over 1 eV, with a higher valence edge, and neither code has them.", "Nothing tests how far the two crystals would react in time, or whether this interface could be grown. Other faces, endings or oxygen contents can give very different values."], "substrate": {"formula": "P2O5", "space_group": "Pnma", "lattice_lengths_A": [9.046, 4.888, 7.095], "face": "(100)", "cells_in_the_ending": 1, "outer_planes_before_relaxing": "O, P at 1.4 Å, O₃ at 1.7 Å, PO at 2.6 Å", "on_the_relaxed_bare_face": "each element's outermost atom lies at a depth of 0.0 Å for O and 1.3 Å for P", "hse06_gap_eV": 7.61, "r2scan_rvv10_gap_without_spin_orbit_coupling_eV": 6.35, "spin_orbit_coupling_included": false, "bare_ionisation_energy_eV": 10.91, "bare_electron_affinity_eV": 3.3}, "film": {"formula": "KPrO2", "space_group": "R-3m", "lattice_lengths_A": [3.647, 3.647, 18.618], "face": "(10-14)", "cells_in_the_ending": 1, "outer_planes_before_relaxing": "KPrO, O at 0.4 Å, KPrO at 2.7 Å, O at 3.0 Å", "on_the_relaxed_bare_face": "each element's outermost atom lies at a depth of 0.0 Å for K, 0.1 Å for O and 0.3 Å for Pr", "note": "The lattice lengths are the unstrained crystal's, and the bare levels the strained film's.", "hse06_gap_eV": 5.02, "r2scan_rvv10_gap_without_spin_orbit_coupling_eV": 4.01, "spin_orbit_coupling_included": true, "bare_ionisation_energy_eV": 4.69, "bare_electron_affinity_eV": -0.33}, "fit": "4 cells of KPrO₂(10-14) on 3 of P₂O₅(100), with [1-210] along [001], in 104.0 Å² and 280 atoms; the film is strained by −2.2% and −2.7% in the plane and +2.2% along its normal", "values": {"valence_offset_eV": 6.07, "conduction_offset_eV": 3.49, "work_of_separation_J_per_m2": 0.18, "shortest_distance_across_A": 2.63, "interface_dipole_eV": -0.14, "alignment": "staggered (type II), with the lower conduction edge in P₂O₅ and the higher valence edge in KPrO₂"}, "standard_errors": {}, "definitions": {"valence_offset_eV": "The film's valence edge less the substrate's.", "conduction_offset_eV": "The film's conduction edge less the substrate's.", "work_of_separation_J_per_m2": "The energy to part the interface into two relaxed slabs, with the film still strained.", "shortest_distance_across_A": "The shortest distance between an atom of the substrate and one of the film.", "interface_dipole_eV": "How far joining raises the film's levels against the substrate's, from where a common vacuum level puts them."}, "search": ["the learned potential PET-MAD, with D3's dispersion, relaxed 32 placings, and has a work of separation of 0.78 J/m² for this one", "P₂O₅ ends, before relaxing and in one cell of its face, in O, P at 1.4 Å, O₃ at 1.7 Å, PO at 2.6 Å", "KPrO₂ ends, before relaxing and in one cell of its face, in KPrO, O at 0.4 Å, KPrO at 2.7 Å, O at 3.0 Å", "the potential has no spin, and was given La in place of Pr"], "other_endings": [], "bonding": "shortest distance across 2.63 Å (K–O, the film's atom first); contacts within 1.17 times their covalent radii and 0.7 Å of both atoms' shortest: K–O 1.0 per nm² at 2.63 Å, Pr–O 1.9 per nm² at 2.77–2.80 Å", "structure": {"cell_A": [[0.0, 7.095, 0.0], [-14.663, 0.0, 0.0], [0.0, 0.0, 51.2]], "symbols": "O P O O O O P P O O O O P O O P O O O O P P O O O O P O O P O O O O P P O O O O P O O P O O O O P P O O O O P O O P O O O O P P O O O O P O O P O O O O P P O O O O P O O P O O O O P P O O O O P O O P O O O O P P O O O O P O O P O O O O P P O O O O P O O P O O O O P P O O O O P O O P O O O O P P O O O O P O O P O O O O P P O O O O P O O K Pr O O K Pr O O K Pr O O K Pr O O K Pr O O K Pr O O K Pr O O K Pr O O K Pr O O K Pr O O K Pr O O K Pr O O K Pr O O K Pr O O K Pr O O K Pr O O K Pr O O K Pr O O K Pr O O K Pr O O K Pr O O K Pr O O K Pr O O K Pr O O K Pr O O K Pr O O K Pr O O K Pr O", "substrate_atoms": 168, "positions_from_the_learned_potential_A": [[-6.12, 6.56, 6.74], [-6.11, 5.93, 8.03], [-4.88, 4.97, 8.31], [-7.32, 4.96, 8.33], [-6.11, 2.23, 8.44], [-6.11, 6.87, 9.32], [-8.55, 4.91, 9.32], [-6.11, 1.34, 9.58], [-8.56, 3.37, 9.67], [-8.56, 5.88, 10.4], [-9.77, 1.43, 10.57], [-7.34, 1.43, 10.56], [-8.55, 2.37, 10.88], [-6.11, 4.16, 11.23], [-8.55, 2.89, 12.24], [-6.11, 4.65, 12.6], [-4.89, 5.58, 12.95], [-7.32, 5.58, 12.95], [-6.11, 1.13, 13.03], [-6.11, 3.62, 13.78], [-8.55, 5.63, 13.93], [-6.11, 2.08, 14.11], [-8.55, 0.07, 14.26], [-8.55, 4.67, 15.01], [-9.77, 2.03, 15.09], [-7.34, 2.03, 15.09], [-8.55, 1.11, 15.44], [-6.11, 6.48, 15.76], [-8.55, 0.62, 16.8], [-6.11, 5.99, 17.13], [-4.89, 5.06, 17.47], [-7.32, 5.06, 17.47], [-6.11, 2.42, 17.56], [-6.11, 7.03, 18.3], [-8.55, 5.02, 18.45], [-6.11, 1.47, 18.64], [-8.55, 3.48, 18.79], [-8.55, 5.97, 19.53], [-9.77, 1.51, 19.62], [-7.34, 1.51, 19.62], [-8.55, 2.44, 19.94], [-6.13, 4.16, 20.28], [-8.56, 2.93, 21.34], [-6.11, 4.7, 21.62], [-4.9, 5.64, 21.95], [-7.31, 5.65, 22.0], [-6.12, 1.18, 22.17], [-6.1, 3.71, 22.86], [-8.54, 5.73, 22.96], [-6.09, 2.19, 23.19], [-8.55, 0.22, 23.22], [-8.54, 4.92, 24.16], [-9.77, 2.14, 24.21], [-7.31, 2.13, 24.23], [-8.54, 1.19, 24.44], [-8.56, 0.59, 25.77], [-1.24, 6.56, 6.74], [-1.22, 5.93, 8.03], [-14.66, 4.97, 8.31], [-2.44, 4.96, 8.33], [-1.22, 2.23, 8.44], [-1.22, 6.87, 9.32], [-3.66, 4.91, 9.32], [-1.22, 1.34, 9.58], [-3.67, 3.37, 9.67], [-3.67, 5.88, 10.4], [-4.88, 1.43, 10.57], [-2.45, 1.43, 10.56], [-3.67, 2.37, 10.88], [-1.22, 4.16, 11.23], [-3.67, 2.89, 12.24], [-1.22, 4.65, 12.6], [-0.01, 5.58, 12.95], [-2.44, 5.58, 12.95], [-1.22, 1.13, 13.03], [-1.22, 3.62, 13.78], [-3.67, 5.63, 13.93], [-1.22, 2.08, 14.11], [-3.67, 0.07, 14.26], [-3.67, 4.67, 15.01], [-4.88, 2.03, 15.09], [-2.45, 2.03, 15.09], [-3.67, 1.11, 15.44], [-1.22, 6.48, 15.76], [-3.67, 0.62, 16.8], [-1.22, 5.99, 17.13], [-0.01, 5.06, 17.47], [-2.44, 5.06, 17.47], [-1.22, 2.42, 17.56], [-1.22, 7.03, 18.3], [-3.67, 5.02, 18.45], [-1.22, 1.47, 18.64], [-3.67, 3.48, 18.79], [-3.67, 5.97, 19.53], [-4.88, 1.51, 19.62], [-2.45, 1.51, 19.62], [-3.67, 2.44, 19.94], [-1.21, 4.16, 20.26], [-3.67, 2.93, 21.33], [-1.22, 4.71, 21.59], [-0.0, 5.65, 21.95], [-2.42, 5.66, 21.93], [-1.22, 1.18, 22.15], [-1.24, 3.72, 22.83], [-3.65, 5.76, 22.89], [-1.22, 2.2, 23.17], [-3.66, 0.24, 23.12], [-3.64, 4.94, 24.1], [-4.88, 2.12, 24.22], [-2.43, 2.13, 24.21], [-3.65, 1.14, 24.4], [-3.63, 0.44, 25.66], [-11.01, 6.56, 6.74], [-11.0, 5.93, 8.03], [-9.77, 4.97, 8.31], [-12.21, 4.96, 8.33], [-11.0, 2.23, 8.44], [-11.0, 6.87, 9.32], [-13.44, 4.91, 9.32], [-11.0, 1.34, 9.58], [-13.45, 3.37, 9.67], [-13.44, 5.88, 10.4], [-14.65, 1.43, 10.57], [-12.23, 1.43, 10.56], [-13.44, 2.37, 10.88], [-11.0, 4.16, 11.23], [-13.44, 2.89, 12.24], [-11.0, 4.65, 12.6], [-9.78, 5.58, 12.95], [-12.21, 5.58, 12.95], [-11.0, 1.13, 13.03], [-11.0, 3.62, 13.78], [-13.44, 5.63, 13.93], [-11.0, 2.08, 14.11], [-13.44, 0.07, 14.26], [-13.44, 4.67, 15.01], [-14.66, 2.03, 15.09], [-12.23, 2.03, 15.09], [-13.44, 1.11, 15.44], [-11.0, 6.48, 15.76], [-13.44, 0.62, 16.8], [-11.0, 5.99, 17.13], [-9.78, 5.06, 17.47], [-12.21, 5.06, 17.47], [-11.0, 2.42, 17.56], [-11.0, 7.03, 18.3], [-13.44, 5.02, 18.45], [-11.0, 1.47, 18.64], [-13.44, 3.48, 18.79], [-13.44, 5.97, 19.53], [-14.66, 1.51, 19.62], [-12.23, 1.51, 19.62], [-13.44, 2.44, 19.94], [-10.99, 4.18, 20.29], [-13.44, 2.93, 21.33], [-10.99, 4.71, 21.63], [-9.78, 5.64, 22.0], [-12.2, 5.66, 21.98], [-10.99, 1.18, 22.16], [-11.02, 3.71, 22.86], [-13.45, 5.75, 22.92], [-10.99, 2.19, 23.18], [-13.45, 0.24, 23.16], [-13.47, 4.94, 24.12], [-14.66, 2.16, 24.18], [-12.19, 2.1, 24.23], [-13.46, 1.18, 24.41], [-13.49, 0.52, 25.7], [-11.94, 2.85, 44.31], [-14.02, 4.63, 44.46], [-3.11, 4.62, 44.23], [-1.44, 2.85, 44.02], [-2.87, 4.63, 41.86], [-12.27, 2.85, 41.57], [-1.24, 2.85, 41.62], [-14.33, 4.62, 41.32], [-1.12, 2.86, 39.1], [-3.18, 4.62, 38.88], [-14.17, 4.62, 38.88], [-12.57, 2.83, 38.65], [-14.05, 4.63, 36.43], [-1.44, 2.85, 36.21], [-12.44, 2.85, 36.2], [-3.5, 4.61, 35.98], [-12.32, 2.86, 33.76], [-14.37, 4.62, 33.54], [-3.37, 4.62, 33.53], [-1.77, 2.83, 33.3], [-3.26, 4.62, 31.18], [-12.63, 2.85, 30.79], [-1.66, 2.86, 30.75], [-0.07, 4.61, 30.54], [-1.43, 2.84, 28.4], [-3.6, 1.17, 28.14], [-14.44, 1.05, 28.18], [-12.97, 2.86, 28.12], [-4.6, 2.85, 44.31], [-6.68, 4.63, 44.46], [-10.44, 4.62, 44.23], [-8.78, 2.85, 44.02], [-10.2, 4.63, 41.86], [-4.94, 2.85, 41.57], [-8.57, 2.85, 41.62], [-6.99, 4.62, 41.32], [-8.45, 2.86, 39.1], [-10.51, 4.62, 38.88], [-6.84, 4.62, 38.88], [-5.23, 2.83, 38.65], [-6.72, 4.63, 36.43], [-8.77, 2.85, 36.21], [-5.11, 2.85, 36.2], [-10.83, 4.61, 35.98], [-4.99, 2.86, 33.76], [-7.04, 4.62, 33.54], [-10.7, 4.62, 33.53], [-9.1, 2.83, 33.3], [-10.59, 4.61, 31.16], [-5.3, 2.88, 30.73], [-9.0, 2.84, 30.76], [-7.4, 4.6, 30.52], [-8.86, 2.85, 28.4], [-10.89, 1.03, 27.73], [-7.2, 1.06, 28.11], [-5.74, 2.86, 28.02], [-11.94, 6.39, 44.31], [-14.02, 1.08, 44.46], [-3.11, 1.08, 44.23], [-1.44, 6.4, 44.02], [-2.87, 1.08, 41.86], [-12.27, 6.4, 41.57], [-1.24, 6.4, 41.62], [-14.33, 1.07, 41.32], [-1.12, 6.41, 39.1], [-3.18, 1.08, 38.88], [-14.17, 1.07, 38.88], [-12.57, 6.38, 38.65], [-14.05, 1.09, 36.43], [-1.44, 6.4, 36.21], [-12.44, 6.39, 36.2], [-3.5, 1.06, 35.98], [-12.32, 6.41, 33.76], [-14.37, 1.08, 33.54], [-3.37, 1.07, 33.53], [-1.77, 6.38, 33.3], [-3.27, 1.07, 31.12], [-12.64, 6.39, 30.88], [-1.67, 6.38, 30.76], [-0.07, 1.08, 30.61], [-1.46, 6.39, 28.42], [-3.59, 4.88, 27.3], [-14.47, 4.63, 28.11], [-12.97, 6.34, 28.32], [-4.6, 6.39, 44.31], [-6.68, 1.08, 44.46], [-10.44, 1.08, 44.23], [-8.78, 6.4, 44.02], [-10.2, 1.08, 41.86], [-4.94, 6.4, 41.57], [-8.57, 6.4, 41.62], [-6.99, 1.07, 41.32], [-8.45, 6.41, 39.1], [-10.51, 1.08, 38.88], [-6.84, 1.07, 38.88], [-5.23, 6.38, 38.65], [-6.72, 1.09, 36.43], [-8.77, 6.4, 36.21], [-5.11, 6.39, 36.2], [-10.83, 1.06, 35.98], [-4.99, 6.41, 33.76], [-7.04, 1.08, 33.54], [-10.7, 1.07, 33.53], [-9.1, 6.38, 33.3], [-10.59, 1.07, 31.17], [-5.31, 6.37, 30.77], [-9.0, 6.39, 30.77], [-7.39, 1.08, 30.54], [-8.86, 6.36, 28.47], [-10.92, 4.63, 27.86], [-7.21, 4.63, 28.08], [-5.73, 6.38, 28.14]], "relaxed_positions_A": [[-6.12, 6.56, 6.74], [-6.11, 5.93, 8.03], [-4.88, 4.97, 8.31], [-7.32, 4.96, 8.33], [-6.11, 2.23, 8.44], [-6.11, 6.87, 9.32], [-8.55, 4.91, 9.32], [-6.11, 1.34, 9.58], [-8.56, 3.37, 9.67], [-8.56, 5.88, 10.4], [-9.77, 1.43, 10.57], [-7.34, 1.43, 10.56], [-8.55, 2.37, 10.88], [-6.11, 4.16, 11.23], [-8.55, 2.89, 12.24], [-6.11, 4.65, 12.6], [-4.89, 5.58, 12.95], [-7.32, 5.58, 12.95], [-6.11, 1.13, 13.03], [-6.11, 3.62, 13.78], [-8.55, 5.63, 13.93], [-6.11, 2.08, 14.11], [-8.55, 0.07, 14.26], [-8.55, 4.67, 15.01], [-9.77, 2.03, 15.09], [-7.34, 2.03, 15.09], [-8.55, 1.11, 15.44], [-6.11, 6.48, 15.76], [-8.55, 0.62, 16.8], [-6.11, 5.99, 17.13], [-4.89, 5.06, 17.47], [-7.32, 5.06, 17.47], [-6.11, 2.42, 17.56], [-6.11, 7.03, 18.3], [-8.55, 5.02, 18.45], [-6.11, 1.47, 18.64], [-8.55, 3.48, 18.79], [-8.55, 5.97, 19.53], [-9.77, 1.51, 19.62], [-7.34, 1.51, 19.62], [-8.55, 2.45, 19.97], [-6.12, 4.19, 20.31], [-8.55, 2.94, 21.34], [-6.11, 4.73, 21.67], [-4.9, 5.69, 21.95], [-7.32, 5.67, 22.0], [-6.11, 1.24, 22.16], [-6.07, 3.74, 22.89], [-8.55, 5.77, 22.99], [-6.09, 2.2, 23.24], [-8.55, 0.24, 23.24], [-8.54, 4.89, 24.14], [-9.77, 2.15, 24.25], [-7.33, 2.17, 24.22], [-8.53, 1.2, 24.51], [-8.51, 0.56, 25.8], [-1.24, 6.56, 6.74], [-1.22, 5.93, 8.03], [-14.66, 4.97, 8.31], [-2.44, 4.96, 8.33], [-1.22, 2.23, 8.44], [-1.22, 6.87, 9.32], [-3.66, 4.91, 9.32], [-1.22, 1.34, 9.58], [-3.67, 3.37, 9.67], [-3.67, 5.88, 10.4], [-4.88, 1.43, 10.57], [-2.45, 1.43, 10.56], [-3.67, 2.37, 10.88], [-1.22, 4.16, 11.23], [-3.67, 2.89, 12.24], [-1.22, 4.65, 12.6], [-0.01, 5.58, 12.95], [-2.44, 5.58, 12.95], [-1.22, 1.13, 13.03], [-1.22, 3.62, 13.78], [-3.67, 5.63, 13.93], [-1.22, 2.08, 14.11], [-3.67, 0.07, 14.26], [-3.67, 4.67, 15.01], [-4.88, 2.03, 15.09], [-2.45, 2.03, 15.09], [-3.67, 1.11, 15.44], [-1.22, 6.48, 15.76], [-3.67, 0.62, 16.8], [-1.22, 5.99, 17.13], [-0.01, 5.06, 17.47], [-2.44, 5.06, 17.47], [-1.22, 2.42, 17.56], [-1.22, 7.03, 18.3], [-3.67, 5.02, 18.45], [-1.22, 1.47, 18.64], [-3.67, 3.48, 18.79], [-3.67, 5.97, 19.53], [-4.88, 1.51, 19.62], [-2.45, 1.51, 19.62], [-3.67, 2.45, 19.96], [-1.21, 4.22, 20.25], [-3.66, 2.95, 21.33], [-1.22, 4.76, 21.6], [-0.01, 5.7, 21.93], [-2.44, 5.71, 21.91], [-1.22, 1.25, 22.12], [-1.24, 3.77, 22.82], [-3.65, 5.8, 22.91], [-1.23, 2.24, 23.17], [-3.66, 0.27, 23.14], [-3.63, 4.91, 24.05], [-4.88, 2.12, 24.25], [-2.44, 2.18, 24.18], [-3.63, 1.17, 24.45], [-3.55, 0.44, 25.69], [-11.01, 6.56, 6.74], [-11.0, 5.93, 8.03], [-9.77, 4.97, 8.31], [-12.21, 4.96, 8.33], [-11.0, 2.23, 8.44], [-11.0, 6.87, 9.32], [-13.44, 4.91, 9.32], [-11.0, 1.34, 9.58], [-13.45, 3.37, 9.67], [-13.44, 5.88, 10.4], [-14.65, 1.43, 10.57], [-12.23, 1.43, 10.56], [-13.44, 2.37, 10.88], [-11.0, 4.16, 11.23], [-13.44, 2.89, 12.24], [-11.0, 4.65, 12.6], [-9.78, 5.58, 12.95], [-12.21, 5.58, 12.95], [-11.0, 1.13, 13.03], [-11.0, 3.62, 13.78], [-13.44, 5.63, 13.93], [-11.0, 2.08, 14.11], [-13.44, 0.07, 14.26], [-13.44, 4.67, 15.01], [-14.66, 2.03, 15.09], [-12.23, 2.03, 15.09], [-13.44, 1.11, 15.44], [-11.0, 6.48, 15.76], [-13.44, 0.62, 16.8], [-11.0, 5.99, 17.13], [-9.78, 5.06, 17.47], [-12.21, 5.06, 17.47], [-11.0, 2.42, 17.56], [-11.0, 7.03, 18.3], [-13.44, 5.02, 18.45], [-11.0, 1.47, 18.64], [-13.44, 3.48, 18.79], [-13.44, 5.97, 19.53], [-14.66, 1.51, 19.62], [-12.23, 1.51, 19.62], [-13.44, 2.45, 19.97], [-10.99, 4.18, 20.34], [-13.44, 2.95, 21.33], [-11.0, 4.72, 21.69], [-9.79, 5.67, 22.01], [-12.21, 5.68, 21.98], [-11.0, 1.24, 22.18], [-11.03, 3.73, 22.91], [-13.46, 5.8, 22.94], [-11.0, 2.19, 23.26], [-13.45, 0.27, 23.16], [-13.48, 4.92, 24.08], [-14.64, 2.22, 24.14], [-12.2, 2.1, 24.29], [-13.49, 1.19, 24.47], [-13.63, 0.48, 25.71], [-11.92, 2.79, 44.3], [-14.0, 4.57, 44.46], [-3.1, 4.56, 44.22], [-1.43, 2.79, 44.01], [-2.86, 4.56, 41.86], [-12.26, 2.79, 41.56], [-1.22, 2.79, 41.61], [-14.31, 4.56, 41.32], [-1.11, 2.8, 39.1], [-3.16, 4.56, 38.87], [-14.16, 4.56, 38.87], [-12.55, 2.77, 38.64], [-14.04, 4.57, 36.43], [-1.43, 2.79, 36.2], [-12.42, 2.78, 36.2], [-3.49, 4.54, 35.97], [-12.3, 2.8, 33.76], [-14.36, 4.56, 33.53], [-3.36, 4.56, 33.53], [-1.75, 2.77, 33.3], [-3.25, 4.56, 31.1], [-12.62, 2.78, 30.87], [-1.68, 2.79, 30.82], [-0.04, 4.54, 30.6], [-1.5, 2.78, 28.43], [-3.62, 1.03, 28.25], [-14.48, 0.99, 28.29], [-12.99, 2.78, 28.02], [-4.59, 2.79, 44.3], [-6.67, 4.57, 44.46], [-10.43, 4.56, 44.22], [-8.76, 2.79, 44.01], [-10.19, 4.56, 41.86], [-4.93, 2.79, 41.56], [-8.56, 2.79, 41.61], [-6.98, 4.56, 41.32], [-8.44, 2.8, 39.1], [-10.49, 4.56, 38.87], [-6.83, 4.56, 38.87], [-5.22, 2.77, 38.64], [-6.7, 4.57, 36.43], [-8.76, 2.79, 36.2], [-5.09, 2.78, 36.2], [-10.82, 4.54, 35.97], [-4.97, 2.8, 33.76], [-7.03, 4.56, 33.53], [-10.69, 4.56, 33.53], [-9.08, 2.77, 33.3], [-10.58, 4.55, 31.1], [-5.3, 2.79, 30.85], [-9.01, 2.78, 30.83], [-7.35, 4.54, 30.59], [-8.87, 2.78, 28.43], [-10.91, 0.98, 28.07], [-7.21, 0.99, 28.24], [-5.71, 2.77, 27.98], [-11.92, 6.33, 44.3], [-14.0, 1.02, 44.46], [-3.1, 1.02, 44.22], [-1.43, 6.33, 44.01], [-2.86, 1.02, 41.86], [-12.26, 6.34, 41.56], [-1.22, 6.34, 41.61], [-14.31, 1.01, 41.32], [-1.11, 6.35, 39.1], [-3.16, 1.01, 38.87], [-14.16, 1.01, 38.87], [-12.55, 6.32, 38.64], [-14.04, 1.02, 36.43], [-1.43, 6.34, 36.2], [-12.42, 6.33, 36.2], [-3.49, 1.0, 35.97], [-12.3, 6.35, 33.76], [-14.36, 1.01, 33.53], [-3.36, 1.01, 33.53], [-1.75, 6.32, 33.3], [-3.26, 1.0, 31.09], [-12.64, 6.33, 30.93], [-1.67, 6.33, 30.83], [-0.04, 1.02, 30.62], [-1.48, 6.32, 28.43], [-3.58, 4.62, 27.86], [-14.48, 4.56, 28.3], [-12.97, 6.31, 28.32], [-4.59, 6.33, 44.3], [-6.67, 1.02, 44.46], [-10.43, 1.02, 44.22], [-8.76, 6.33, 44.01], [-10.19, 1.02, 41.86], [-4.93, 6.34, 41.56], [-8.56, 6.34, 41.61], [-6.98, 1.01, 41.32], [-8.44, 6.35, 39.1], [-10.49, 1.01, 38.87], [-6.83, 1.01, 38.87], [-5.22, 6.32, 38.64], [-6.7, 1.02, 36.43], [-8.76, 6.34, 36.2], [-5.09, 6.33, 36.2], [-10.82, 1.0, 35.97], [-4.97, 6.35, 33.76], [-7.03, 1.01, 33.53], [-10.69, 1.01, 33.53], [-9.08, 6.32, 33.3], [-10.58, 1.01, 31.1], [-5.31, 6.32, 30.87], [-9.01, 6.33, 30.83], [-7.37, 1.01, 30.57], [-8.86, 6.29, 28.47], [-10.92, 4.56, 28.08], [-7.19, 4.55, 28.28], [-5.7, 6.32, 28.13]], "largest_force_eV_per_A": 0.04}, "run_times": ["structure search with the learned potential PET-MAD and D3 (280 atoms): 1,079 s on 16 vCPUs (AMD EPYC).", "r²SCAN+rVV10 potentials and edges of a bulk crystal in our DFT code, 2 runs (4 to 28 atoms): 7 s each on 16 vCPUs (AMD EPYC).", "HSE06 band edges of a bulk crystal in our DFT code (28 atoms): 6 s on 60 vCPUs (AMD EPYC).", "HSE06 band edges of a bulk crystal in our DFT code (4 atoms): 38 s on 16 vCPUs (AMD EPYC).", "r²SCAN+rVV10 relaxation of a slab in our DFT code, 3 runs (112 to 280 atoms): 229 to 1,132 s each on 16 vCPUs (AMD EPYC, Intel Xeon).", "r²SCAN+rVV10 single point of a slab in our DFT code, 3 runs (112 to 280 atoms): 76 to 749 s each on 16 vCPUs (AMD EPYC, Intel Xeon)."]}